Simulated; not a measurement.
{"formula": "Fr3ZnF6", "space_group": "Fm-3m", "property": "plasma frequency and Fermi velocity", "method": {"name": "r²SCAN", "program": "The DFT code and BoltzTraP2 26.3.1", "known_error": "In our tests on 28 metals, its plasma frequencies missed the measured ones by 13% in the median and were mostly too high, most of all in the magnets Fe and FeSn, at 1.7 and 2.6 times the measured."}, "notes": ["BoltzTraP2 interpolated the bands from 282 irreducible k-points. The sums over the Fermi surface are at 300 K, without spin–orbit coupling. The plasma frequency is Drude's, unscreened. All electrons are taken to have one mean free path λ, which isn't calculated. Correlations that make electrons heavier are left out.", "These are the figures of the magnetic order that is given, and can change much with that order.", "The remaining notes are on the crystal's structure and ground state.", "Nearly all the compounds of Fr from which the hull is built are copies of like elements' compounds, so a missing competing phase is likelier than usual.", "Without a U, r²SCAN can turn an insulating oxide or halide with moments into a metal.", "r²SCAN can give a metal moments that are too large, or that the real one lacks, and can choose the wrong order."], "caution": "The crystal's structure or ground state is in some doubt; see the notes after the results.", "structure": {"cell": {"a": 9.532}, "sites": [["Fr", "4a", 0, 0, 0], ["Fr", "8c", 0.25, 0.25, 0.25], ["Zn", "4b", 0.5, 0.5, 0.5], ["F", "24e", 0.2952, 0, 0]], "relaxed_in": "r²SCAN", "starting_structure": "a guess, made by putting other elements into another crystal's structure, with its cell estimated from like compounds, by learned potentials and a fit to DFT's volumes"}, "values": {"plasma_frequency_eV": 1.52, "rms_fermi_velocity_1e5_m_per_s": 2.34, "resistivity_times_mean_free_path_1e-16_ohm_m2": 50.7, "spin_polarisation_of_current_percent": -100}, "ground_state": {"method": "r²SCAN", "program": "dft", "energy_above_hull_meV_per_atom": 0, "magnetic_order": "ferromagnetic", "kind_of_order_is_decided_in_this_method": false}, "notes_on_the_results": {"notes": ["The mean plasma frequency is 0.00 eV for the majority spin and 1.52 eV for the minority spin, which add in squares. In these sums the two spins have 0.00 and 0.35 states per eV and atom. With one relaxation time, the current's spin polarisation is 100%, in favour of the minority spin.", "The remaining notes are on the crystal's structure and ground state.", "The crystal's relaxation began in space group C2/m with 10 atoms in the primitive cell, and ended within 0.03 Å of the higher symmetry of space group Fm-3m.", "The magnetic order is undecided, since the lowest states are too close to rank with confidence."]}, "run_times": {"this_property": ["r²SCAN single point with band energies, 3 runs (10 atoms, 432 k-points, spin-polarised): from 65 s (bands at 320 k-points) to 2.0 min (bands at 282 k-points) on 16 vCPUs (Intel Xeon), summing to 4.8 min.", "BoltzTraP2, band interpolation and Boltzmann transport, 2 runs (10 atoms, 4 bands): 2 s (100 irreducible k-points) and 2 s (282 irreducible k-points) on 4 vCPUs (AMD EPYC).", "Together these used 77 vCPU-minutes."]}}